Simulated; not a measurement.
{"property": "local vibrational modes of a defect", "host": "silicon", "formula": "Si", "defect": "S on a site of Si paired with an interstitial N", "symbol": "S_Si–N_i", "charge": "0", "space_group_of_the_host": "Fd-3m", "series": ["Local modes of an interstitial N paired with another defect, in silicon", "Local modes of S_Si–N_i in silicon, by charge", "Local modes of S_Si–N_i(0) across hosts"], "method": "Every value is calculated by DFT, and not measured, in the plane-wave PAW program VASP 6.6.1, and is in the meta-GGA r²SCAN unless it's under another method's name. The cell has 216 sites, on the lattice of r²SCAN in our DFT code, with one mean-value k-point, a cutoff of 500 eV and the PAW files N_GW_new, S_GW and Si. Each run began with a rough one in PBEsol. The form and spin that it starts from were the lowest at this charge in HSE06, in a search of many sites, shapes and spins in our DFT code, on an earlier build, in which this charge is stable for some Fermi levels. That leaves out states whose carrier spreads into the host's bands. Such a search misses a lower form in about 4% of cases. r²SCAN relaxed that start, and moved each light atom (N#2 and S#1) by ±0.02 Å along three axes. The other force constants began as the perfect supercell's in r²SCAN, with guessed springs for new bonds. Those that a local mode needs were then calculated, by further moves along it, until at least 95% of it lay along calculated moves. That analysis is by our own code. To compare methods, the GGAs PBEsol and RPBE were each set to relax the defect in that cell, and to move it there along the highest of those modes, up to three (only the highest of a degenerate set), allowing for a small change in their shape. All keep that one lattice. Each method's own would change its values. There is no dispersion term, spin–orbit coupling, temperature or zero-point expansion of the lattice.", "lab_check": "For modes of heavier atoms, r²SCAN passed a check against 45 measured lines in semiconductors, with none in an oxide. It found no mode for one. Its harmonic values of the rest were 2.0% off on average and 9% at worst, and its changes between defects in one host were 8% off, with the right sign in 269 of the 270 that were over 3%. HSE06 was about 2% off, and PBEsol and RPBE 3 to 4% too low. Over both H and heavier atoms, 45 isotope shifts were 4.6% off. Most of the measured lines were read in abstracts, reviews and tables, and no mode in a gap of the host's bands was among them.", "known_error": "In four defects in silicon, a 2×2×2 k-mesh changed the local modes in this cell by at most 1.3%. But it changed the two of H beside Pt by 6% and 25%, and H beside Ag didn't converge on it, so a defect with a deep level and a soft bond can be much further off. Harder PAW files at 950 eV changed 115 defects' modes by 0.5% on average and 7% at most. Moving every atom changed three defects' by at most 0.2%. A mode near a band's edge can count as local in one cell and not in another, and one can be missed if it's weakly localised, above all in a gap, or if it lies mostly on a displaced neighbour. Under 1,000 cm⁻¹ HSE06's values, which come from its forces, are now and then rough. ", "definitions": "A local mode here lies outside the perfect crystal's phonon bands (over 1% above their top, or in a gap and 2.5% clear of them), and has at least 30% of its kinetic energy on the light atoms and their neighbours. The defect's other atoms may have modes of their own, which are given apart, and only where they were calculated and lie over 2% above the bands. The point group is that of the atoms within about 3 Å of the defect, to 0.05 Å. Modes that it makes degenerate are given as one, at their mean, since the cell's shape and its k-points can split them, and can lower the point group too. Wavenumbers are harmonic unless they're called anharmonic, and are for each element's commonest isotope. Whether a mode shows in infrared absorption or Raman scattering isn't calculated. A light atom's force constants and own wavenumbers are with every other atom held, along its three principal axes, and aren't lines of a spectrum. Its quartiles are those of the wavenumbers among which its kinetic energy along that axis is shared once all atoms move. Inside the host's bands these are rough, since they rest mostly on the perfect crystal's force constants, and are no sharp lines. A small v is a vacancy.", "notes": ["In the search this charge was stable over less than 0.15 eV of Fermi levels in HSE06, so it may not occur in equilibrium.", "In r²SCAN an empty level lies only 0.20 eV above a filled one of the same spin, which can soften its modes too much.", "In a cell of 64 sites with one k-point its structure, its electrons or its highest mode changed, so the methods aren't compared there, and HSE06 wasn't run.", "Its values may then still depend on the cell's size and the k-points."], "structure_in_r²SCAN": {"shape": "One S lies on a 4-fold site of Si, with 3 Si at 2.30 to 2.34 Å. One N lies between the sites, with 3 Si at 1.71 to 1.77 Å. Those two atoms are 4.64 Å apart. Of the host's other atoms, these have drawn apart: Si–Si from 2.36 to 3.15 Å.", "point_group": "Cs", "atoms_Å": {"S#1": "0.000 0.000 0.000", "N#2": "-3.158 -3.157 1.268", "Si#3": "-4.313 -4.312 1.782", "Si#4": "-2.654 -2.652 -0.314", "Si#5": "-1.945 -1.944 1.690", "Si#6": "1.259 1.258 1.462", "Si#7": "1.234 -1.513 -1.288", "Si#8": "-1.516 1.234 -1.290"}, "largest_force_left_eV/Å": 0.004}, "electrons_in_r²SCAN": {"net_spin_μB": 1, "least_gap_within_one_spin_at_the_k_point_eV": 0.2, "energies_of_other_net_spins_above_it_unrelaxed_eV": {"3 μB": 1.08}}, "top_of_the_host's_phonon_bands_in_r²SCAN": "519 cm⁻¹, from the force constants of a perfect cell of 216 sites.", "local_modes": [{"r²SCAN_wavenumber_cm⁻¹": 1042, "degeneracy": 1, "lies": "101% above the host's phonon bands", "shares_of_its_kinetic_energy": {"N#2": 0.82, "Si#3": 0.08, "Si#4": 0.06, "Si#5": 0.04}, "moves_for_a_longest_of_1": {"N#2": "0.64 0.64 -0.43", "Si#3": "-0.15 -0.15 0.06", "Si#4": "-0.05 -0.05 0.18", "Si#5": "-0.10 -0.10 -0.05"}, "changes_of_bonds_with_those_moves": {"N#2–Si#3": 1.21, "N#2–Si#4": -0.96, "N#2–Si#5": -0.92}, "direction_of_N#2's_move": "10° from a ⟨111⟩ direction", "isotopes_in_r²SCAN": [{"change": "¹⁵N in place of ¹⁴N at N#2", "wavenumber_cm⁻¹": 1013, "shift_cm⁻¹": -28.6}], "by_method_cm⁻¹": {"r²SCAN": 1042, "PBEsol": 1013, "RPBE": 1010}, "methods'_range_as_%_of_their_mean": 3.1}, {"r²SCAN_wavenumber_cm⁻¹": 682, "degeneracy": 1, "lies": "31% above the host's phonon bands", "shares_of_its_kinetic_energy": {"N#2": 0.59, "Si#4": 0.31, "Si#3": 0.06, "Si#5": 0.02}, "moves_for_a_longest_of_1": {"N#2": "0.34 0.34 0.87", "Si#3": "-0.16 -0.16 0.02", "Si#4": "0.07 0.07 -0.51", "Si#5": "-0.10 -0.10 0.00"}, "changes_of_bonds_with_those_moves": {"N#2–Si#3": 0.42, "N#2–Si#4": 1.1, "N#2–Si#5": -0.81}, "direction_of_N#2's_move": "26° from a ⟨111⟩ direction", "isotopes_in_r²SCAN": [{"change": "¹⁵N in place of ¹⁴N at N#2", "wavenumber_cm⁻¹": 669, "shift_cm⁻¹": -13.1}, {"change": "³⁰Si in place of ²⁸Si at Si#4", "wavenumber_cm⁻¹": 675, "shift_cm⁻¹": -6.9}], "by_method_cm⁻¹": {"r²SCAN": 682, "PBEsol": 666, "RPBE": 658}, "methods'_range_as_%_of_their_mean": 3.6}, {"r²SCAN_wavenumber_cm⁻¹": 602, "degeneracy": 1, "lies": "16% above the host's phonon bands", "shares_of_its_kinetic_energy": {"Si#5": 0.53, "Si#4": 0.18, "Si#3": 0.12, "N#2": 0.1}, "moves_for_a_longest_of_1": {"N#2": "-0.03 -0.03 -0.62", "Si#3": "-0.32 -0.32 0.16", "Si#4": "-0.16 -0.15 -0.54", "Si#5": "0.49 0.49 0.72"}, "changes_of_bonds_with_those_moves": {"N#2–Si#3": 0.63, "N#2–Si#4": -0.14, "N#2–Si#5": 1.03}, "isotopes_in_r²SCAN": [{"change": "¹⁵N in place of ¹⁴N at N#2", "wavenumber_cm⁻¹": 600, "shift_cm⁻¹": -2.4}, {"change": "³⁰Si in place of ²⁸Si at Si#5", "wavenumber_cm⁻¹": 592, "shift_cm⁻¹": -10.7}], "by_method_cm⁻¹": {"r²SCAN": 602, "PBEsol": 583, "RPBE": 588}, "methods'_range_as_%_of_their_mean": 3.3}], "light_atoms_in_r²SCAN": [{"atom": "N#2", "neighbours_Å": {"Si#3": 1.712, "Si#4": 1.735, "Si#5": 1.767}, "principal_axes": [{"axis": "-0.64 -0.64 0.42", "force_constant_eV/Å²": 46.6, "own_wavenumber_cm⁻¹": 951, "quartiles_cm⁻¹": [1040, 1040, 1040]}, {"axis": "0.30 0.30 0.91", "force_constant_eV/Å²": 16.9, "own_wavenumber_cm⁻¹": 573, "quartiles_cm⁻¹": [340, 680, 680]}, {"axis": "-0.71 0.71 0.00", "force_constant_eV/Å²": 3.26, "own_wavenumber_cm⁻¹": 252, "quartiles_cm⁻¹": [180, 260, 260]}]}, {"atom": "S#1", "neighbours_Å": {"Si#6": 2.303, "Si#7": 2.339, "Si#8": 2.342}, "principal_axes": [{"axis": "-0.51 -0.59 -0.62", "force_constant_eV/Å²": 8.26, "own_wavenumber_cm⁻¹": 265, "quartiles_cm⁻¹": [180, 280, 310]}, {"axis": "-0.74 0.67 -0.02", "force_constant_eV/Å²": 7.06, "own_wavenumber_cm⁻¹": 245, "quartiles_cm⁻¹": [170, 270, 270]}, {"axis": "-0.43 -0.45 0.78", "force_constant_eV/Å²": 4.27, "own_wavenumber_cm⁻¹": 191, "quartiles_cm⁻¹": [140, 160, 220]}]}], "bonds_by_method_Å": {"mean from N#2 to Si#3, Si#4 and Si#5": {"r²SCAN": 1.738, "PBEsol": 1.748, "RPBE": 1.752}, "mean from S#1 to Si#6, Si#7 and Si#8": {"r²SCAN": 2.328, "PBEsol": 2.326, "RPBE": 2.333}}, "host_crystal": {"primitive_cell_Å": ["0.0000 2.7221 -2.7221", "-2.7221 -2.7221 0.0000", "0.0000 2.7221 2.7221"], "supercell_matrices": {"216 sites": [[-3, -6, -3], [-3, 0, 3], [-3, 0, -3]]}}, "run_times": ["r²SCAN relaxation, force constants and local modes, in VASP, in the main cell (217 atoms): 11,100 s on 32 vCPUs (AMD EPYC).", "r²SCAN relaxation and displacements, in VASP, in the small cell (65 atoms): 722 s on 16 vCPUs (AMD EPYC).", "PBEsol relaxation and displacements, in VASP, in the main cell (217 atoms): 3,535 s on 32 vCPUs (AMD EPYC).", "RPBE relaxation and displacements, in VASP, in the main cell (217 atoms): 2,274 s on 32 vCPUs (AMD EPYC).", "r²SCAN single point at another spin, in VASP, in the main cell (217 atoms): 454 s on 32 vCPUs (AMD EPYC)."]}